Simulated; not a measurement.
{"series": "Reactions with CH3CH2OH in the gas: protolysis, by its H–CH3CH2O, at a precursor's N(CH3)2", "what_changes": "the precursor, which may be a fragment of one or the product of its earlier exchanges, and may never have been made", "about": "These values are gathered from the members' own records, and the series may have further members that aren't given here. A pair of members is compared in the methods that have both. The methods disagree on it if two put it in opposite orders, each by more than any stated margin, and it's otherwise too close to tell if one is within that margin. Signs are counted likewise. A percentage is null where the mean size is within the margin. Agreement between methods doesn't show that they're right.", "quantities": [{"quantity": "the reaction's enthalpy at 298 K, in kJ/mol", "methods_and_checks": ["Single points in def2-TZVPD in PySCF, on ωB97X-D3(BJ) structures (or in a few cases ωB97X-V's) that the learned potential OrbMol-v2 proposed, with harmonic thermal terms. Each is one reaction of free molecules in the gas, which was listed by rule, and the pair may react faster in another way. Against measurements on small molecules, ωB97M-V missed three of our five marks. Its reaction enthalpies are off by 7 kJ/mol on average (8%) in 27 cases with no transition metal, which passed, and by 20 (24%) in 14 with one, which missed. Its 16 rates of abstraction are off threefold on average, which passed. Its 12 other rates are off twentyfold, and their changes between like cases by 106%, which missed. The worst are its only two of transition metals: Ti(NMe2)4 with NH3 is ten million times too slow, for no known reason, and Fe(CO)4 with H2, which changes spin, 20,000 times too fast. Its 20 activation energies are off by 7 kJ/mol (42%), which missed. In that order CCSD(T), which lacks that Ti case, is off by 6%, 16%, elevenfold, eightfold and 21%. Four more cases have no calculated rate. Nearly all the rates are of silanes and germanes, and none is of Mo, W, Ru, Rh or Ir, nor of an exchange between centres, a silylation, an addition to an oxo or a transfer of O."], "members": [{"member": "Si(CH3)3(N(CH3)2) + CH3CH2OH → Si(CH3)3(OCH2CH3) + HN(CH3)2", "ωB97M-V": -50.7, "PW6B95-D3(BJ)": -51.8, "PBE0-D3(BJ)": -47.9, "r²SCAN-D4": -53.4}, {"member": "SiH3N(CH3)2 + CH3CH2OH → SiH3OCH2CH3 + HN(CH3)2", "ωB97M-V": -41.7, "PW6B95-D3(BJ)": -42.0, "PBE0-D3(BJ)": -38.2, "r²SCAN-D4": -43.4}], "agreement": {"margin": 4.0, "all methods": {"on_each_member's_sign": {"agree": 2, "disagree": 0}, "on_each_pair's_order": {"agree": 1, "disagree": 0}}, "PW6B95-D3(BJ) against ωB97M-V": {"on_each_member's_sign": {"agree": 2, "disagree": 0}, "on_each_pair's_order": {"agree": 1, "disagree": 0}, "mean_difference": -0.7, "mean_absolute_difference_as_percent_of_the_mean_size": 1.5, "mean_absolute_difference_in_changes_between_members_as_percent_of_their_mean_size": 8.9}, "PBE0-D3(BJ) against ωB97M-V": {"on_each_member's_sign": {"agree": 2, "disagree": 0}, "on_each_pair's_order": {"agree": 1, "disagree": 0}, "mean_difference": 3.15, "mean_absolute_difference_as_percent_of_the_mean_size": 6.8, "mean_absolute_difference_in_changes_between_members_as_percent_of_their_mean_size": 7.8}, "r²SCAN-D4 against ωB97M-V": {"on_each_member's_sign": {"agree": 2, "disagree": 0}, "on_each_pair's_order": {"agree": 1, "disagree": 0}, "mean_difference": -2.2, "mean_absolute_difference_as_percent_of_the_mean_size": 4.8, "mean_absolute_difference_in_changes_between_members_as_percent_of_their_mean_size": 11.1}}}, {"quantity": "the enthalpy of the fastest path's highest saddle over the free reactants at 298 K, in kJ/mol", "methods_and_checks": ["Single points in def2-TZVPD in PySCF, on ωB97X-D3(BJ) structures (or in a few cases ωB97X-V's) that the learned potential OrbMol-v2 proposed, with harmonic thermal terms. Each is one reaction of free molecules in the gas, which was listed by rule, and the pair may react faster in another way. Against measurements on small molecules, ωB97M-V missed three of our five marks. Its reaction enthalpies are off by 7 kJ/mol on average (8%) in 27 cases with no transition metal, which passed, and by 20 (24%) in 14 with one, which missed. Its 16 rates of abstraction are off threefold on average, which passed. Its 12 other rates are off twentyfold, and their changes between like cases by 106%, which missed. The worst are its only two of transition metals: Ti(NMe2)4 with NH3 is ten million times too slow, for no known reason, and Fe(CO)4 with H2, which changes spin, 20,000 times too fast. Its 20 activation energies are off by 7 kJ/mol (42%), which missed. In that order CCSD(T), which lacks that Ti case, is off by 6%, 16%, elevenfold, eightfold and 21%. Four more cases have no calculated rate. Nearly all the rates are of silanes and germanes, and none is of Mo, W, Ru, Rh or Ir, nor of an exchange between centres, a silylation, an addition to an oxo or a transfer of O."], "members": [{"member": "Si(CH3)3(N(CH3)2) + CH3CH2OH → Si(CH3)3(OCH2CH3) + HN(CH3)2", "ωB97M-V": 72.2, "PW6B95-D3(BJ)": 75.3, "PBE0-D3(BJ)": 70.0, "r²SCAN-D4": 64.8}, {"member": "SiH3N(CH3)2 + CH3CH2OH → SiH3OCH2CH3 + HN(CH3)2", "ωB97M-V": 51.2, "PW6B95-D3(BJ)": 54.9, "PBE0-D3(BJ)": 43.8, "r²SCAN-D4": 39.1}], "agreement": {"margin": 4.0, "all methods": {"on_each_member's_sign": {"agree": 2, "disagree": 0}, "on_each_pair's_order": {"agree": 1, "disagree": 0}}, "PW6B95-D3(BJ) against ωB97M-V": {"on_each_member's_sign": {"agree": 2, "disagree": 0}, "on_each_pair's_order": {"agree": 1, "disagree": 0}, "mean_difference": 3.4, "mean_absolute_difference_as_percent_of_the_mean_size": 5.5, "mean_absolute_difference_in_changes_between_members_as_percent_of_their_mean_size": 2.9}, "PBE0-D3(BJ) against ωB97M-V": {"on_each_member's_sign": {"agree": 2, "disagree": 0}, "on_each_pair's_order": {"agree": 1, "disagree": 0}, "mean_difference": -4.8, "mean_absolute_difference_as_percent_of_the_mean_size": 7.8, "mean_absolute_difference_in_changes_between_members_as_percent_of_their_mean_size": 24.8}, "r²SCAN-D4 against ωB97M-V": {"on_each_member's_sign": {"agree": 2, "disagree": 0}, "on_each_pair's_order": {"agree": 1, "disagree": 0}, "mean_difference": -9.75, "mean_absolute_difference_as_percent_of_the_mean_size": 15.8, "mean_absolute_difference_in_changes_between_members_as_percent_of_their_mean_size": 22.4}}}]}